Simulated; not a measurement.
{"formula": "Ta4Ni3S16", "space_group": "C2/m", "property": "pair of antisites", "of": {"defect": "Ni and Ta on each other's sites", "charge": 0}, "method": {"name": "r²SCAN+rVV10 supercell, relaxed in a fixed cell", "program": "dft", "known_error": "It wasn't checked against measurement; in our tests larger cells changed it by up to 0.52 eV, and may change it by more where the two atoms aren't neighbours or leave their sites."}, "notes": ["An element's sites are numbered in the order in which the structure lists them.", "The values leave out spin–orbit coupling."], "caution": "The crystal's structure or ground state is in some doubt; see the notes after the results.", "values": {"energy_to_exchange_two_nearby_atoms_eV": null}, "structure": {"cell": {"a": 19.066, "b": 3.355, "c": 15.29, "beta": 118.48}, "sites": [["Ni", "2a", 0, 0, 0], ["Ni", "4i", 0.1631, 0, 0.7079], ["Ta", "4i", 0.2822, 0, 0.4136], ["Ta", "4i", 0.4196, 0, 0.1448], ["S", "4i", 0.0151, 0, 0.2619], ["S", "4i", 0.1129, 0, 0.5363], ["S", "4i", 0.1157, 0, 0.9907], ["S", "4i", 0.1831, 0, 0.8678], ["S", "4i", 0.2403, 0, 0.2451], ["S", "4i", 0.3163, 0, 0.6019], ["S", "4i", 0.4256, 0, 0.3131], ["S", "4i", 0.4592, 0, 0.8876]], "relaxed_in": "r²SCAN+rVV10", "starting_structure": "a guess, made by putting other elements into a known structure and scaling its cell"}, "ground_state": {"method": "r²SCAN+rVV10", "program": "dft", "energy_above_hull_meV_per_atom": 61, "magnetic_order": "none"}, "notes_on_the_results": {"notes": ["Its energy isn't settled. Of the 31 atoms over 5.0 Å away, it moves 4 by more than the 0.5 Å that is allowed. The largest such move is S's 0.62 Å, so the supercell may be too small for it, or the crystal unstable. The crystal itself has a lower form, into which the defect lets it relax. With both atoms back on their own sites, the supercell of 69 atoms relaxes to 6 meV per atom under the crystal, or 0.43 eV in all. There S has moved furthest, by 0.57 Å, and to within 0.1 Å the space group is C2. In a metal, so small a gain may come from the sampling of k-points. In a supercell of 69 atoms that repeats every 10.1 Å, the calculation gave 0.90 eV for the exchange of Ni2–Ta1 (3.03 Å). The swap is set against the supercell relaxed without it, which lies 0.43 eV under the undistorted crystal. The cell's net moment changed by 0.97 μB. A lone swap's energy in this crystal may be very different, so nothing here counts as a value. A learned potential (PET-OMat) gave DFT its first guess.", "The remaining notes are on the crystal's structure and ground state.", "The ground state's bands, in r²SCAN+rVV10, touch or overlap only slightly, and that functional can close a real gap."]}, "run_times": {"this_property": ["The learned potential PET-OMat, relaxations of a supercell with an antisite pair (69 atoms, 5 defect positions): 1.9 min on 16 vCPUs (AMD EPYC).", "r²SCAN+rVV10 relaxation in a fixed cell, 13 runs (69 atoms, 12 k-points): from 52 s (7 steps) to 3.1 min (spin-polarised, 7 steps) on 16 vCPUs, summing to 22 min.", "r²SCAN+rVV10 single point, 15 runs: from 7 s (23 atoms, 36 k-points) to 13 min (69 atoms, 120 k-points, spin-polarised) on 16 vCPUs, summing to 35 min.", "Together these used 16 vCPU-hours.", "Its runs, timed or not, include those on the perfect crystal."]}}